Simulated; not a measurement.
{"formula": "Mg3Zr2Pt2", "space_group": "R-3m", "property": "Bader charges", "method": {"name": "r²SCAN, with Bader's analysis of the density", "program": "our DFT code", "known_error": "In our tests on over 100 crystals, our DFT code's and VASP's mean charges of an element differed by 0.01 e in the median, and by about 0.3 e at most, in perchlorates, where our DFT code's match a calculation with all the electrons."}, "notes": ["A Bader charge is not an oxidation state: in a salt it's usually smaller, and in an alloy it also counts how the atoms share the space.", "Our own script averages the atoms' charges, and gives any maximum of the density on a bond between two like atoms of a non-metal or metalloid to those atoms.", "Electrons between the atoms, as in an electride, count as an atom's unless the density has a maximum there.", "The values leave out spin–orbit coupling."], "structure": {"cell": {"a": 4.732, "c": 21.387}, "sites": [["Mg", "3a", 0, 0, 0], ["Mg", "6c", 0, 0, 0.137], ["Zr", "6c", 0, 0, 0.3907], ["Pt", "6c", 0, 0, 0.2627]], "relaxed_in": "r²SCAN", "starting_structure": "a guess, made by putting other elements into another crystal's structure, and relaxing or resizing it with learned potentials"}, "values": {"mean_charges_e": {"Mg": 1.48, "Zr": 1.46, "Pt": -3.68}, "mean_basin_volumes_Å3": {"Mg": 7.0, "Zr": 16.3, "Pt": 42.3}}, "ground_state": {"method": "r²SCAN", "program": "our DFT code", "energy_above_hull_meV_per_atom": 5, "magnetic_order": "none"}, "run_times": {"this_property": ["Our DFT code, r²SCAN single point with Bader charges (7 atoms, 864 k-points): 20 s on 4 vCPUs (AMD EPYC)."]}}